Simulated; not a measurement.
{"series": "Guests on sites of Al at the superlattice intrinsic stacking fault on (1 1 1), with a shift of 1/3[-1 -1 2] in L1₂ Al3Sc", "what_changes": "the guest", "about": "These values are gathered from the members' own records, and the series may have further members that aren't given here. A pair of members is compared in the methods that have both. The methods disagree on it if two put it in opposite orders, each by more than any stated margin, and it's otherwise too close to tell if one is within that margin. Signs are counted likewise. A percentage is null where the mean size is within the margin. Agreement between methods doesn't show that they're right.", "quantities": [{"quantity": "the segregation energy on the site nearest the fault's middle, in eV", "methods_and_checks": ["Each energy is against a site far from the fault, and is negative where the fault binds the guest. r²SCAN relaxed a member in the DFT code, with plane waves and PAW, and any other functional is a single point on that structure, scaled to its own volume but for HSE06 and TASK. These segregation energies haven't been checked against measurements."], "members": [{"member": "a vacancy of Al", "note": "The two farthest sites differ by 0.029 eV, or 12% of the largest energy near the fault, so the reference is that uncertain.", "r2SCAN": -0.248, "PBEsol": -0.224, "RPBE": -0.206}, {"member": "Mg on a site of Al", "r2SCAN": -0.009, "PBEsol": -0.019, "RPBE": 0.003}, {"member": "Si on a site of Al", "r2SCAN": -0.139, "PBEsol": -0.09, "RPBE": -0.136}, {"member": "Sc on a site of Al", "r2SCAN": -0.12, "PBEsol": -0.134, "RPBE": -0.092}, {"member": "Ti on a site of Al", "r2SCAN": -0.173, "PBEsol": -0.187, "RPBE": -0.154}, {"member": "Cr on a site of Al", "r2SCAN": -0.173, "PBEsol": -0.217, "RPBE": -0.166}, {"member": "Mn on a site of Al", "note": "In PBEsol the largest moments at the main sites are 2.91, 2.73 and 2.85 μB, unlike r²SCAN's, so its energies are of another magnetic state.", "r2SCAN": -0.165, "PBEsol": -0.203, "RPBE": -0.148}, {"member": "Fe on a site of Al", "r2SCAN": -0.171, "PBEsol": -0.217, "RPBE": -0.168}, {"member": "Co on a site of Al", "note": "In PBEsol the largest moments at the main sites are 0, 0 and 0 μB, unlike r²SCAN's, so its energies are of another magnetic state. In RPBE the largest moments at the main sites are 0.86, 0.54 and 0.87 μB, unlike r²SCAN's, so its energies are of another magnetic state.", "r2SCAN": -0.241, "PBEsol": -0.292, "RPBE": -0.255}, {"member": "Ni on a site of Al", "note": "The two farthest sites differ by 0.026 eV, or 10% of the largest energy near the fault, so the reference is that uncertain.", "r2SCAN": -0.254, "PBEsol": -0.21, "RPBE": -0.196}, {"member": "Cu on a site of Al", "r2SCAN": -0.166, "PBEsol": -0.137, "RPBE": -0.122}, {"member": "Ga on a site of Al", "r2SCAN": -0.012, "PBEsol": -0.011, "RPBE": -0.01}, {"member": "Ge on a site of Al", "r2SCAN": -0.068, "PBEsol": -0.047, "RPBE": -0.067}, {"member": "Zr on a site of Al", "r2SCAN": -0.152, "PBEsol": -0.143, "RPBE": -0.107}, {"member": "Nb on a site of Al", "r2SCAN": -0.181, "PBEsol": -0.179, "RPBE": -0.157}, {"member": "Mo on a site of Al", "r2SCAN": -0.238, "PBEsol": -0.226, "RPBE": -0.209}, {"member": "Ru on a site of Al", "note": "The two farthest sites differ by 0.029 eV, or 9% of the largest energy near the fault, so the reference is that uncertain.", "r2SCAN": -0.335, "PBEsol": -0.305, "RPBE": -0.281}, {"member": "Pd on a site of Al", "note": "The two farthest sites differ by 0.031 eV, or 16% of the largest energy near the fault, so the reference is that uncertain.", "r2SCAN": -0.193, "PBEsol": -0.172, "RPBE": -0.152}, {"member": "Hf on a site of Al", "r2SCAN": -0.143, "PBEsol": -0.139, "RPBE": -0.105}, {"member": "Ta on a site of Al", "r2SCAN": -0.178, "PBEsol": -0.173, "RPBE": -0.154}, {"member": "W on a site of Al", "r2SCAN": -0.219, "PBEsol": -0.208, "RPBE": -0.195}], "agreement": {"margin": 0.01, "all methods": {"on_each_member's_sign": {"agree": 19, "disagree": 0, "too_close_to_tell": 2}, "on_each_pair's_order": {"agree": 157, "disagree": 12, "too_close_to_tell": 41}}, "PBEsol against r2SCAN": {"on_each_member's_sign": {"agree": 20, "disagree": 0, "too_close_to_tell": 1}, "on_each_pair's_order": {"agree": 159, "disagree": 9, "too_close_to_tell": 42}, "mean_difference": 0.00214, "mean_absolute_difference_as_percent_of_the_mean_size": 13.4, "mean_absolute_difference_in_changes_between_members_as_percent_of_their_mean_size": 38.6}, "RPBE against r2SCAN": {"on_each_member's_sign": {"agree": 19, "disagree": 0, "too_close_to_tell": 2}, "on_each_pair's_order": {"agree": 173, "disagree": 6, "too_close_to_tell": 31}, "mean_difference": 0.0239, "mean_absolute_difference_as_percent_of_the_mean_size": 14.8, "mean_absolute_difference_in_changes_between_members_as_percent_of_their_mean_size": 26.7}}}, {"quantity": "the segregation energy on the next site, 3.5 Å from the fault's middle, in eV", "methods_and_checks": ["Each energy is against a site far from the fault, and is negative where the fault binds the guest. r²SCAN relaxed a member in the DFT code, with plane waves and PAW, and any other functional is a single point on that structure, scaled to its own volume but for HSE06 and TASK. These segregation energies haven't been checked against measurements."], "members": [{"member": "a vacancy of Al", "note": "The two farthest sites differ by 0.029 eV, or 12% of the largest energy near the fault, so the reference is that uncertain.", "r2SCAN": -0.053, "PBEsol": -0.045, "RPBE": -0.041}, {"member": "Mg on a site of Al", "r2SCAN": -0.018, "PBEsol": -0.015, "RPBE": -0.009}, {"member": "Si on a site of Al", "r2SCAN": 0.006, "PBEsol": -0.003, "RPBE": -0.006}, {"member": "Sc on a site of Al", "r2SCAN": -0.171, "PBEsol": -0.17, "RPBE": -0.148}, {"member": "Ti on a site of Al", "r2SCAN": -0.148, "PBEsol": -0.175, "RPBE": -0.141}, {"member": "Cr on a site of Al", "r2SCAN": -0.066, "PBEsol": -0.095, "RPBE": -0.068}, {"member": "Mn on a site of Al", "note": "In PBEsol the largest moments at the main sites are 2.91, 2.73 and 2.85 μB, unlike r²SCAN's, so its energies are of another magnetic state.", "r2SCAN": -0.083, "PBEsol": -0.097, "RPBE": -0.081}, {"member": "Fe on a site of Al", "r2SCAN": -0.07, "PBEsol": -0.06, "RPBE": -0.052}, {"member": "Co on a site of Al", "note": "In PBEsol the largest moments at the main sites are 0, 0 and 0 μB, unlike r²SCAN's, so its energies are of another magnetic state. In RPBE the largest moments at the main sites are 0.86, 0.54 and 0.87 μB, unlike r²SCAN's, so its energies are of another magnetic state.", "r2SCAN": -0.051, "PBEsol": -0.049, "RPBE": -0.044}, {"member": "Ni on a site of Al", "note": "The two farthest sites differ by 0.026 eV, or 10% of the largest energy near the fault, so the reference is that uncertain.", "r2SCAN": -0.039, "PBEsol": -0.019, "RPBE": -0.021}, {"member": "Cu on a site of Al", "r2SCAN": -0.019, "PBEsol": -0.005, "RPBE": -0.006}, {"member": "Ga on a site of Al", "r2SCAN": 0.021, "PBEsol": 0.017, "RPBE": 0.016}, {"member": "Ge on a site of Al", "r2SCAN": 0.029, "PBEsol": 0.016, "RPBE": 0.014}, {"member": "Zr on a site of Al", "r2SCAN": -0.236, "PBEsol": -0.211, "RPBE": -0.193}, {"member": "Nb on a site of Al", "r2SCAN": -0.186, "PBEsol": -0.165, "RPBE": -0.146}, {"member": "Mo on a site of Al", "r2SCAN": -0.132, "PBEsol": -0.119, "RPBE": -0.101}, {"member": "Ru on a site of Al", "note": "The two farthest sites differ by 0.029 eV, or 9% of the largest energy near the fault, so the reference is that uncertain.", "r2SCAN": -0.071, "PBEsol": -0.056, "RPBE": -0.048}, {"member": "Pd on a site of Al", "note": "The two farthest sites differ by 0.031 eV, or 16% of the largest energy near the fault, so the reference is that uncertain.", "r2SCAN": -0.007, "PBEsol": 0.007, "RPBE": 0.006}, {"member": "Hf on a site of Al", "r2SCAN": -0.236, "PBEsol": -0.213, "RPBE": -0.195}, {"member": "Ta on a site of Al", "r2SCAN": -0.195, "PBEsol": -0.171, "RPBE": -0.154}, {"member": "W on a site of Al", "r2SCAN": -0.136, "PBEsol": -0.123, "RPBE": -0.106}], "agreement": {"margin": 0.01, "all methods": {"on_each_member's_sign": {"agree": 17, "disagree": 0, "too_close_to_tell": 4}, "on_each_pair's_order": {"agree": 186, "disagree": 1, "too_close_to_tell": 23}}, "PBEsol against r2SCAN": {"on_each_member's_sign": {"agree": 18, "disagree": 0, "too_close_to_tell": 3}, "on_each_pair's_order": {"agree": 189, "disagree": 0, "too_close_to_tell": 21}, "mean_difference": 0.00524, "mean_absolute_difference_as_percent_of_the_mean_size": 15.3, "mean_absolute_difference_in_changes_between_members_as_percent_of_their_mean_size": 19.0}, "RPBE against r2SCAN": {"on_each_member's_sign": {"agree": 17, "disagree": 0, "too_close_to_tell": 4}, "on_each_pair's_order": {"agree": 189, "disagree": 1, "too_close_to_tell": 20}, "mean_difference": 0.016, "mean_absolute_difference_as_percent_of_the_mean_size": 20.5, "mean_absolute_difference_in_changes_between_members_as_percent_of_their_mean_size": 21.1}}}]}